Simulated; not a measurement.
{"material": "P6₃mc CdSe(10-10) on P-3m1 CaMg₂Bi₂(10-11)", "family": "junctions of semiconductors and insulators", "design": {"substrate": "CaMg2Bi2", "film": "CdSe", "fit": 1}, "method": "One abrupt interface between two stoichiometric slabs in vacuum, at 0 K, with the film strained to the substrate. Indices are on the axes of each space group's standard setting. Each crystal was relaxed beforehand in r²SCAN+rVV10 in VASP. The learned potential PET-MAD ranked its faces and endings, and with D3 chose the arrangement, and but for magnetic metals and some other magnets set the film's thinning and inner displacements and each slab's far face, which DFT holds as they are. r²SCAN+rVV10 in our DFT code (PAW, 480 eV, dipole correction) relaxed up to 6 Å on each side of the interface, and the same atoms of each slab alone, for up to three pairs of endings. The values are those of the pair with the highest work of separation less the cost of its two cuts, which is the potential's less what the bare slabs gain in DFT. Band edges are those of the unstrained bulk crystals in HSE06, plus any spin–orbit shift, lined up by the atoms' potentials in each slab's middle, and followed to the interface along any field there. The spin–orbit shifts of CaMg₂Bi₂ are HSE06's own, on that build. They're how far the whole zone's edges move, against the mean potential, when the coupling is turned on. The spin–orbit shifts of CdSe are from r²SCAN in VASP.", "check_against_measurements": {"summary": "The valence offsets were compared with published measurements on 103 pairs, whatever face was measured, and the conduction offsets on 40, many of them derived from measured gaps. They were 0.91 and 0.93 eV off (root mean square). Half of the valence offsets were within 0.38 eV, but 19 missed by over 1 eV, and the worst by 3.9 eV. Sorted afterwards, those with a face that is said to be made neutral by a partly filled plane, or with a warning of a field, did no better than predicting no change, and those with a gap of over 6 eV were about 1.2 eV off. The work and the dipole are unchecked. About a fifth of the library was added after this comparison: most of its magnets, ordered alloys and semimetals, every crystal of over 24 atoms, and those with Pr, Nd or a noble gas.", "properties": {"valence offset": {"bar": "missed, with a mean error in a change of 0.92 eV, against a bar of 0.35 and 1.76 for predicting no change", "least_change_taken_as_resolved": "0.95 eV"}, "conduction offset": {"bar": "missed, with a mean error in a change of 0.70 eV, against a bar of 0.35 and 1.42 for predicting no change", "least_change_taken_as_resolved": "0.95 eV"}}}, "warnings": ["Nothing tests how far the two crystals would react in time, or whether this interface could be grown. Other faces, endings or oxygen contents can give very different values."], "caution": "Some of these results are doubtful; see the notes after them.", "substrate": {"formula": "CaMg2Bi2", "space_group": "P-3m1", "lattice_lengths_A": [4.734, 4.734, 7.651], "face": "(10-11)", "cells_in_the_ending": 1, "outer_planes_before_relaxing": "Mg, Bi at 0.7 Å, Ca at 1.1 Å, Bi at 1.4 Å", "on_the_relaxed_bare_face": "each element's outermost atom lies at a depth of 0.0 Å for Mg, 0.3 Å for Bi and 0.9 Å for Ca", "hse06_gap_eV": 0.5, "r2scan_rvv10_gap_without_spin_orbit_coupling_eV": 1.05, "spin_orbit_coupling_included": true, "bare_ionisation_energy_eV": 3.23, "bare_electron_affinity_eV": 2.72}, "film": {"formula": "CdSe", "space_group": "P6_3mc", "lattice_lengths_A": [4.328, 4.328, 7.049], "face": "(10-10)", "cells_in_the_ending": 1, "outer_planes_before_relaxing": "CdSe, CdSe at 1.2 Å", "on_the_relaxed_bare_face": "each element's outermost atom lies at a depth of 0.0 Å for Se and 0.8 Å for Cd", "note": "The lattice lengths are the unstrained crystal's, and the bare levels the strained film's.", "hse06_gap_eV": 1.46, "r2scan_rvv10_gap_without_spin_orbit_coupling_eV": 1.08, "spin_orbit_coupling_included": true, "bare_ionisation_energy_eV": 6.21, "bare_electron_affinity_eV": 4.76}, "fit": "4 cells of CdSe(10-10) on 3 of CaMg₂Bi₂(10-11), with [2-423] along [1-10-1], in 123.3 Å² and 201 atoms; the film is strained by +0.7% and +0.3% in the plane and −0.5% along its normal", "values": {"valence_offset_eV": null, "conduction_offset_eV": null, "work_of_separation_J_per_m2": 0.56, "shortest_distance_across_A": 2.57, "interface_dipole_eV": null, "alignment": null}, "standard_errors": {"valence_offset_eV": null, "conduction_offset_eV": null, "interface_dipole_eV": null}, "definitions": {"valence_offset_eV": "The film's valence edge less the substrate's.", "conduction_offset_eV": "The film's conduction edge less the substrate's.", "work_of_separation_J_per_m2": "The energy to part the interface into two relaxed slabs, with the film still strained.", "shortest_distance_across_A": "The shortest distance between an atom of the substrate and one of the film.", "interface_dipole_eV": "How far joining raises the film's levels against the substrate's, from where a common vacuum level puts them.", "standard_errors": "Rough allowances for tied endings, a field in a slab, charge in r²SCAN's bands or a semimetal's gap on the k-mesh. They aren't statistical, and leave out the method's own error."}, "search": ["the learned potential PET-MAD, with D3's dispersion, relaxed 32 placings, and has a work of separation of 0.61 J/m² for this one", "CaMg₂Bi₂ ends, before relaxing and in one cell of its face, in Mg, Bi at 0.7 Å, Ca at 1.1 Å, Bi at 1.4 Å", "CdSe ends, before relaxing and in one cell of its face, in CdSe, CdSe at 1.2 Å"], "other_endings": [], "bonding": "shortest distance across 2.57 Å (Se–Mg, the film's atom first); contacts within 1.17 times their covalent radii and 0.7 Å of both atoms' shortest: Se–Mg 2.4 per nm² at 2.57–2.89 Å, Se–Ca 1.6 per nm² at 2.96–2.97 Å, Cd–Bi 3.2 per nm² at 2.98–3.05 Å, Cd–Mg 1.6 per nm² at 3.03–3.20 Å, Cd–Ca 1.6 per nm² at 3.58–3.61 Å", "structure": {"cell_A": [[-7.101, -8.68, 0.0], [7.101, -8.68, 0.0], [0.0, 0.0, 60.48]], "symbols": "Mg Bi Ca Bi Mg Mg Bi Ca Bi Mg Mg Bi Ca Bi Mg Mg Bi Ca Bi Mg Mg Bi Ca Bi Mg Mg Bi Ca Bi Mg Mg Bi Ca Bi Mg Mg Bi Ca Bi Mg Mg Bi Ca Bi Mg Mg Bi Ca Bi Mg Mg Bi Ca Bi Mg Mg Bi Ca Bi Mg Mg Bi Ca Bi Mg Mg Bi Ca Bi Mg Mg Bi Ca Bi Mg Mg Bi Ca Bi Mg Mg Bi Ca Bi Mg Mg Bi Ca Bi Mg Mg Bi Ca Bi Mg Mg Bi Ca Bi Mg Mg Bi Ca Bi Mg Cd Se Cd Se Cd Se Cd Se Cd Se Cd Se Cd Se Cd Se Cd Se Cd Se Cd Se Cd Se Cd Se Cd Se Cd Se Cd Se Cd Se Cd Se Cd Se Cd Se Cd Se Cd Se Cd Se Cd Se Cd Se Cd Se Cd Se Cd Se Cd Se Cd Se Cd Se Cd Se Cd Se Cd Se Cd Se Cd Se Cd Se Cd Se Cd Se Cd Se Cd Se Cd Se Cd Se Cd Se Cd Se Cd Se Cd Se Cd Se", "substrate_atoms": 105, "positions_from_the_learned_potential_A": [[-2.37, -6.66, 7.56], [-0.01, -5.14, 7.86], [4.73, -11.55, 8.42], [-0.0, -0.65, 8.49], [-0.0, -7.86, 9.37], [0.0, -4.83, 10.78], [-2.37, -3.29, 11.6], [0.0, -0.98, 11.84], [0.0, -7.41, 12.25], [-2.37, -5.89, 12.99], [4.73, -11.54, 14.47], [0.0, -1.34, 15.2], [0.0, -7.75, 15.53], [-2.37, -5.47, 15.86], [0.0, -3.95, 16.6], [-0.0, -0.92, 18.08], [0.0, -8.08, 18.81], [-2.37, -5.81, 19.15], [-0.0, -3.54, 19.48], [4.73, -10.69, 20.21], [-0.0, -7.67, 21.69], [-2.37, -6.15, 22.43], [0.0, -3.87, 22.76], [4.73, -10.28, 23.09], [0.0, -0.08, 23.83], [-2.37, -5.73, 25.31], [0.0, -4.21, 26.04], [4.74, -10.67, 26.43], [-2.38, -8.35, 26.75], [0.02, -6.84, 27.43], [0.01, -3.96, 28.94], [4.82, -11.14, 29.65], [-2.49, -8.78, 30.17], [0.07, -6.58, 30.38], [-2.41, -5.07, 30.96], [2.36, -6.66, 7.56], [-2.37, -13.82, 7.86], [-4.74, -11.55, 8.42], [-2.37, -9.33, 8.49], [4.73, -7.86, 9.37], [-2.37, -13.51, 10.78], [2.37, -3.29, 11.6], [-2.37, -9.66, 11.84], [4.73, -7.41, 12.25], [2.37, -5.89, 12.99], [-4.73, -11.54, 14.47], [-2.37, -10.02, 15.2], [4.73, -7.75, 15.53], [2.37, -5.47, 15.86], [-2.37, -12.63, 16.6], [-2.37, -9.6, 18.08], [4.73, -8.08, 18.81], [2.37, -5.81, 19.15], [-2.37, -12.22, 19.48], [-4.73, -10.69, 20.21], [4.73, -7.67, 21.69], [2.37, -6.15, 22.43], [-2.37, -12.55, 22.76], [-4.73, -10.28, 23.09], [-2.37, -8.76, 23.83], [2.37, -5.73, 25.31], [-2.37, -12.89, 26.04], [-4.74, -10.63, 26.41], [2.39, -8.35, 26.72], [4.77, -6.82, 27.41], [-2.31, -12.47, 28.96], [-4.85, -11.05, 29.8], [2.69, -8.79, 30.05], [4.93, -6.43, 30.23], [2.56, -5.06, 30.96], [-0.01, -15.34, 7.56], [2.36, -13.82, 7.86], [-0.0, -11.55, 8.42], [2.36, -9.33, 8.49], [-4.74, -7.86, 9.37], [2.37, -13.51, 10.78], [-0.0, -11.97, 11.6], [2.37, -9.66, 11.84], [-4.73, -7.41, 12.25], [0.0, -14.57, 12.99], [0.0, -11.54, 14.47], [2.37, -10.02, 15.2], [-4.73, -7.75, 15.53], [0.0, -14.15, 15.86], [2.37, -12.63, 16.6], [2.37, -9.6, 18.08], [-4.73, -8.08, 18.81], [0.0, -14.49, 19.15], [2.37, -12.22, 19.48], [0.0, -10.69, 20.21], [-4.73, -7.67, 21.69], [0.0, -14.83, 22.43], [2.37, -12.55, 22.76], [-0.0, -10.28, 23.09], [2.37, -8.76, 23.83], [-0.0, -14.41, 25.31], [2.37, -12.89, 26.04], [0.01, -10.59, 26.4], [-0.01, -17.06, 26.63], [-4.78, -6.83, 27.36], [2.36, -12.45, 28.94], [0.04, -10.83, 29.81], [-0.07, -0.09, 29.78], [-4.9, -6.44, 30.23], [-0.08, -13.37, 31.16], [-2.03, -9.88, 52.1], [0.36, -9.87, 52.92], [1.02, -12.04, 51.59], [3.74, -12.04, 51.49], [-2.5, -7.7, 48.97], [0.16, -7.7, 49.05], [1.01, -9.87, 47.79], [3.67, -9.87, 47.79], [-2.54, -9.87, 45.29], [0.12, -9.87, 45.3], [1.01, -12.04, 44.06], [3.67, -12.04, 44.06], [-2.54, -7.7, 41.56], [0.12, -7.7, 41.57], [1.01, -9.87, 40.33], [3.67, -9.87, 40.33], [-2.54, -9.87, 37.83], [0.12, -9.87, 37.84], [0.95, -12.05, 36.57], [3.6, -12.0, 36.64], [-2.39, -7.81, 34.58], [0.18, -8.03, 34.3], [0.7, -10.13, 32.69], [3.36, -9.63, 32.79], [-2.03, -5.54, 52.1], [0.36, -5.53, 52.92], [1.02, -7.7, 51.59], [3.74, -7.7, 51.49], [-2.5, -3.36, 48.97], [0.16, -3.36, 49.05], [1.01, -5.53, 47.79], [3.67, -5.53, 47.79], [-2.54, -5.53, 45.29], [0.12, -5.53, 45.3], [1.01, -7.7, 44.06], [3.67, -7.7, 44.06], [-2.54, -3.36, 41.56], [0.12, -3.36, 41.57], [1.01, -5.53, 40.33], [3.67, -5.53, 40.33], [-2.54, -5.53, 37.83], [0.12, -5.53, 37.84], [1.19, -7.7, 36.73], [3.81, -7.7, 36.55], [4.45, -11.52, 34.19], [0.01, -3.21, 34.13], [0.35, -5.65, 33.21], [3.09, -5.32, 33.45], [5.07, -9.88, 52.1], [0.36, -1.19, 52.92], [1.02, -3.36, 51.59], [-3.36, -12.04, 51.49], [4.6, -7.7, 48.97], [0.16, -16.38, 49.05], [-6.09, -9.87, 47.79], [-3.43, -9.87, 47.79], [4.56, -9.87, 45.29], [0.12, -1.19, 45.3], [1.01, -3.36, 44.06], [-3.43, -12.04, 44.06], [4.56, -7.7, 41.56], [0.12, -16.38, 41.57], [-6.09, -9.87, 40.33], [-3.43, -9.87, 40.33], [4.56, -9.87, 37.83], [0.12, -1.19, 37.84], [1.03, -3.35, 36.6], [-3.41, -12.01, 36.63], [4.47, -7.52, 33.93], [0.09, -16.75, 33.89], [-5.59, -10.3, 32.66], [-3.03, -9.71, 32.92], [-2.03, -14.22, 52.1], [0.36, -14.21, 52.92], [-6.09, -7.7, 51.59], [-3.36, -7.7, 51.49], [-2.5, -12.04, 48.97], [0.16, -12.04, 49.05], [1.01, -14.21, 47.79], [-3.43, -5.53, 47.79], [-2.54, -14.21, 45.29], [0.12, -14.21, 45.3], [-6.09, -7.7, 44.06], [-3.43, -7.7, 44.06], [-2.54, -12.04, 41.56], [0.12, -12.04, 41.57], [1.01, -14.21, 40.33], [-3.43, -5.53, 40.33], [-2.54, -14.21, 37.83], [0.12, -14.21, 37.84], [-6.32, -7.73, 36.48], [-3.64, -7.7, 36.81], [-2.48, -11.99, 34.15], [0.15, -12.51, 33.85], [1.69, -14.83, 33.18], [-2.95, -5.4, 33.46]], "relaxed_positions_A": [[-2.37, -6.66, 7.56], [-0.01, -5.14, 7.86], [4.73, -11.55, 8.42], [-0.0, -0.65, 8.49], [-0.0, -7.86, 9.37], [0.0, -4.83, 10.78], [-2.37, -3.29, 11.6], [0.0, -0.98, 11.84], [0.0, -7.41, 12.25], [-2.37, -5.89, 12.99], [4.73, -11.54, 14.47], [0.0, -1.34, 15.2], [0.0, -7.75, 15.53], [-2.37, -5.47, 15.86], [0.0, -3.95, 16.6], [0.0, -0.92, 18.08], [0.0, -8.08, 18.81], [-2.37, -5.81, 19.15], [0.0, -3.54, 19.48], [4.73, -10.69, 20.21], [0.0, -7.67, 21.69], [-2.37, -6.15, 22.43], [0.0, -3.87, 22.76], [4.73, -10.28, 23.09], [0.0, -0.08, 23.83], [-2.37, -5.73, 25.31], [0.0, -4.21, 26.04], [4.74, -10.67, 26.43], [-2.38, -8.35, 26.78], [0.02, -6.84, 27.43], [-0.01, -3.94, 28.92], [4.82, -11.13, 29.69], [-2.49, -8.77, 30.16], [0.06, -6.58, 30.39], [-2.41, -5.05, 30.97], [2.36, -6.66, 7.56], [-2.37, -13.82, 7.86], [-4.74, -11.55, 8.42], [-2.37, -9.33, 8.49], [4.73, -7.86, 9.37], [-2.37, -13.51, 10.78], [2.37, -3.29, 11.6], [-2.37, -9.66, 11.84], [4.73, -7.41, 12.25], [2.37, -5.89, 12.99], [-4.73, -11.54, 14.47], [-2.37, -10.02, 15.2], [4.73, -7.75, 15.53], [2.37, -5.47, 15.86], [-2.37, -12.63, 16.6], [-2.37, -9.6, 18.08], [4.73, -8.08, 18.81], [2.37, -5.81, 19.15], [-2.37, -12.22, 19.48], [-4.73, -10.69, 20.21], [4.73, -7.67, 21.69], [2.37, -6.15, 22.43], [-2.37, -12.55, 22.76], [-4.73, -10.28, 23.09], [-2.37, -8.76, 23.83], [2.37, -5.73, 25.31], [-2.37, -12.89, 26.04], [-4.75, -10.64, 26.39], [2.39, -8.35, 26.73], [4.77, -6.82, 27.41], [-2.31, -12.46, 28.96], [-4.85, -11.05, 29.78], [2.68, -8.78, 30.04], [4.92, -6.43, 30.25], [2.55, -5.05, 30.97], [-0.01, -15.34, 7.56], [2.36, -13.82, 7.86], [-0.0, -11.55, 8.42], [2.36, -9.33, 8.49], [-4.74, -7.86, 9.37], [2.37, -13.51, 10.78], [-0.0, -11.97, 11.6], [2.37, -9.66, 11.84], [-4.73, -7.41, 12.25], [0.0, -14.57, 12.99], [0.0, -11.54, 14.47], [2.37, -10.02, 15.2], [-4.73, -7.75, 15.53], [0.0, -14.15, 15.86], [2.37, -12.63, 16.6], [2.37, -9.6, 18.08], [-4.73, -8.08, 18.81], [0.0, -14.49, 19.15], [2.37, -12.22, 19.48], [0.0, -10.69, 20.21], [-4.73, -7.67, 21.69], [0.0, -14.83, 22.43], [2.37, -12.55, 22.76], [0.0, -10.28, 23.09], [2.37, -8.76, 23.83], [0.0, -14.41, 25.31], [2.37, -12.89, 26.04], [0.02, -10.59, 26.38], [-0.0, -17.06, 26.63], [-4.79, -6.83, 27.36], [2.38, -12.45, 28.94], [0.05, -10.82, 29.82], [-0.08, -0.09, 29.77], [-4.89, -6.45, 30.24], [-0.07, -13.38, 31.14], [-2.01, -9.88, 52.1], [0.37, -9.87, 52.92], [1.03, -12.04, 51.59], [3.76, -12.04, 51.49], [-2.48, -7.7, 48.97], [0.17, -7.7, 49.05], [1.03, -9.87, 47.79], [3.68, -9.87, 47.79], [-2.52, -9.87, 45.29], [0.13, -9.87, 45.3], [1.03, -12.04, 44.06], [3.68, -12.04, 44.05], [-2.52, -7.7, 41.56], [0.13, -7.7, 41.57], [1.03, -9.87, 40.33], [3.68, -9.87, 40.32], [-2.52, -9.87, 37.83], [0.13, -9.87, 37.83], [0.96, -12.05, 36.54], [3.61, -12.0, 36.66], [-2.4, -7.8, 34.58], [0.17, -8.04, 34.31], [0.71, -10.15, 32.7], [3.35, -9.64, 32.8], [-2.01, -5.54, 52.1], [0.37, -5.53, 52.92], [1.03, -7.7, 51.59], [3.76, -7.7, 51.49], [-2.48, -3.36, 48.97], [0.17, -3.36, 49.05], [1.03, -5.53, 47.79], [3.68, -5.53, 47.79], [-2.52, -5.53, 45.29], [0.13, -5.53, 45.3], [1.03, -7.7, 44.06], [3.68, -7.7, 44.05], [-2.52, -3.36, 41.56], [0.13, -3.36, 41.57], [1.03, -5.53, 40.33], [3.68, -5.53, 40.32], [-2.52, -5.53, 37.83], [0.13, -5.53, 37.83], [1.2, -7.7, 36.71], [3.83, -7.7, 36.55], [4.46, -11.52, 34.2], [0.01, -3.21, 34.12], [0.35, -5.67, 33.21], [3.08, -5.32, 33.47], [5.09, -9.88, 52.1], [0.37, -1.19, 52.92], [1.03, -3.36, 51.59], [-3.34, -12.04, 51.49], [4.62, -7.7, 48.97], [0.17, -16.38, 49.05], [-6.07, -9.87, 47.79], [-3.42, -9.87, 47.79], [4.58, -9.87, 45.29], [0.13, -1.19, 45.3], [1.03, -3.36, 44.06], [-3.42, -12.04, 44.05], [4.58, -7.7, 41.56], [0.13, -16.38, 41.57], [-6.07, -9.87, 40.33], [-3.42, -9.87, 40.32], [4.58, -9.87, 37.83], [0.13, -1.19, 37.83], [1.04, -3.35, 36.58], [-3.4, -12.01, 36.64], [4.46, -7.52, 33.9], [0.08, -16.73, 33.89], [-5.6, -10.28, 32.64], [-3.04, -9.71, 32.92], [-2.01, -14.22, 52.1], [0.37, -14.21, 52.92], [-6.07, -7.7, 51.59], [-3.34, -7.7, 51.49], [-2.48, -12.04, 48.97], [0.17, -12.04, 49.05], [1.03, -14.21, 47.79], [-3.42, -5.53, 47.79], [-2.52, -14.21, 45.29], [0.13, -14.21, 45.3], [-6.07, -7.7, 44.06], [-3.42, -7.7, 44.05], [-2.52, -12.04, 41.56], [0.13, -12.04, 41.57], [1.03, -14.21, 40.33], [-3.42, -5.53, 40.32], [-2.52, -14.21, 37.83], [0.13, -14.21, 37.83], [-6.31, -7.73, 36.46], [-3.64, -7.7, 36.83], [-2.49, -11.99, 34.14], [0.15, -12.51, 33.88], [1.68, -14.81, 33.16], [-2.95, -5.4, 33.48]], "largest_force_eV_per_A": 0.03}, "notes_on_the_results": {"warnings": ["The comparison with measurements had no search of the whole zone, and took every spin–orbit shift from r²SCAN, so it doesn't test how the edges of CaMg₂Bi₂ are found here."], "why_null": "Values of valence_offset_eV, conduction_offset_eV, interface_dipole_eV and alignment that aren't known to be sound are left out."}, "run_times": ["structure search with the learned potential PET-MAD and D3 (201 atoms): 278 s on 16 vCPUs (AMD EPYC).", "r²SCAN+rVV10 potentials and edges of a bulk crystal in our DFT code, 2 runs (4 to 5 atoms): 5 to 6 s each on 16 vCPUs (AMD EPYC).", "HSE06 band edges of a bulk crystal in our DFT code, 2 runs (4 to 5 atoms): 15 to 26 s each on 16 vCPUs (AMD EPYC, Intel Xeon).", "r²SCAN+rVV10 relaxation of a slab in our DFT code, 3 runs (96 to 201 atoms): 148 to 1,085 s each on 16 vCPUs (AMD EPYC, Intel Xeon).", "r²SCAN+rVV10 single point of a slab in our DFT code, 3 runs (96 to 201 atoms): 88 to 407 s each on 16 vCPUs (AMD EPYC).", "HSE06 band edges of CaMg₂Bi₂, at listed points and over the zone, in our DFT code (5 atoms): 13 s on 16 vCPUs (AMD EPYC).", "HSE06 band edges of CaMg₂Bi₂ over the zone, without and with spin–orbit coupling, each started from r²SCAN, in our DFT code (5 atoms): 109 s on 16 vCPUs (Intel Xeon).", "HSE06 band edges of CdSe, at listed points and over the zone, in our DFT code (4 atoms): 12 s on 16 vCPUs (Intel Xeon)."]}